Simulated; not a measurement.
{"series": "Paramagnetic pairs with Mg on a site of Al in α-Al₂O₃, at the charge -1", "what_changes": "its partner (a small v is a vacancy)", "about": "These values are gathered from the members' own records, and the series may have further members that aren't given here. A pair of members is compared in the methods that have both. The methods disagree on it if two put it in opposite orders, each by more than any stated margin, and it's otherwise too close to tell if one is within that margin. Signs are counted likewise. A percentage is null where the mean size is within the margin. Agreement between methods doesn't show that they're right.", "quantities": [{"quantity": "the principal hyperfine coupling of ²⁷Al, for the shell and along the axis where it's largest in HSE06, in MHz", "methods_and_checks": ["These are calculated by DFT in VASP, in HSE06, a dielectric-dependent PBE0, r²SCAN and PBEsol, all at HSE06's static structure, with no spin–orbit coupling. Even in the hybrids, a small isotropic part can be off by tens of per cent or more for that reason, as each record's tests on radicals show. Each cell has one k-point. For the same spin density a coupling goes as 1/S. Against measured couplings, HSE06's median error in size was 7% for nuclei other than transition-metal guests' own, which passed our check, and 39% for those, which missed it: d³ and d⁵ ions were too small, and the d⁷ and d⁸ ions of Co, Ni and Cu too large."], "members": [{"member": "C_Al, S = 1/2", "HSE06": 25.3, "DD-PBE0": 23.4, "r²SCAN": 26.9, "PBEsol": 34.6}, {"member": "C_O, S = 1", "HSE06": 51.0, "DD-PBE0": 51.5, "r²SCAN": 47.5, "PBEsol": 51.5}, {"member": "Ca_Al, S = 1/2", "HSE06": -18.0, "DD-PBE0": -19.3, "r²SCAN": -15.7, "PBEsol": -14.8}, {"member": "Cu_i, S = 1/2", "note": "never the lowest charge", "HSE06": 1315.0, "DD-PBE0": 1388.0, "r²SCAN": 1192.0, "PBEsol": 946.0}, {"member": "F_O, S = 1/2", "note": "never the lowest charge", "HSE06": 863.0, "DD-PBE0": 874.0, "r²SCAN": 844.0, "PBEsol": 759.0}, {"member": "Ge_Al, S = 1/2", "note": "never the lowest charge", "HSE06": 7.62, "DD-PBE0": 6.98, "r²SCAN": 7.62, "PBEsol": 10.3}, {"member": "H_i, S = 1/2", "note": "never the lowest charge", "HSE06": -32.3, "DD-PBE0": -33.5, "r²SCAN": -32.6, "PBEsol": -20.5}, {"member": "Hf_Al, S = 1/2", "HSE06": 14.2, "DD-PBE0": 12.4, "r²SCAN": 16.4, "PBEsol": 31.3}, {"member": "Mg_Al, S = 1/2", "HSE06": -26.4, "DD-PBE0": -27.3, "r²SCAN": -23.2, "PBEsol": -18.0}, {"member": "N_O, S = 1/2", "HSE06": -34.2, "DD-PBE0": -35.2, "r²SCAN": -35.8, "PBEsol": -32.3}, {"member": "Si_Al, S = 1/2", "note": "never the lowest charge", "HSE06": 23.1, "DD-PBE0": 21.1, "r²SCAN": 24.4, "PBEsol": 33.5}, {"member": "Zn_Al, S = 1/2", "HSE06": -16.3, "DD-PBE0": -17.9, "r²SCAN": -13.7, "PBEsol": -11.4}, {"member": "Zr_Al, S = 1/2", "note": "a small coupling of Zr is rough; the PAW file's error in its metal's a is large", "HSE06": 27.4, "DD-PBE0": 25.6, "r²SCAN": 30.4, "PBEsol": 38.0}, {"member": "v_Al, S = 1/2", "note": "another state is close", "HSE06": -24.9, "DD-PBE0": -25.7, "r²SCAN": -21.4, "PBEsol": -17.8}], "agreement": {"margin": 1.0, "all methods": {"on_each_member's_sign": {"agree": 14, "disagree": 0}, "on_each_pair's_order": {"agree": 90, "disagree": 0, "too_close_to_tell": 1}}, "DD-PBE0 against HSE06": {"on_each_member's_sign": {"agree": 14, "disagree": 0}, "on_each_pair's_order": {"agree": 91, "disagree": 0}, "mean_difference": 4.97, "mean_absolute_difference_as_percent_of_the_mean_size": 4.0, "mean_absolute_difference_in_changes_between_members_as_percent_of_their_mean_size": 4.0}, "r²SCAN against HSE06": {"on_each_member's_sign": {"agree": 14, "disagree": 0}, "on_each_pair's_order": {"agree": 91, "disagree": 0}, "mean_difference": -9.12, "mean_absolute_difference_as_percent_of_the_mean_size": 6.7, "mean_absolute_difference_in_changes_between_members_as_percent_of_their_mean_size": 6.9}, "PBEsol against HSE06": {"on_each_member's_sign": {"agree": 14, "disagree": 0}, "on_each_pair's_order": {"agree": 90, "disagree": 0, "too_close_to_tell": 1}, "mean_difference": -27.5, "mean_absolute_difference_as_percent_of_the_mean_size": 22.6, "mean_absolute_difference_in_changes_between_members_as_percent_of_their_mean_size": 22.6}}}, {"quantity": "the principal hyperfine coupling of ¹⁷O, for the shell and along the axis where it's largest in HSE06, in MHz", "methods_and_checks": ["These are calculated by DFT in VASP, in HSE06, a dielectric-dependent PBE0, r²SCAN and PBEsol, all at HSE06's static structure, with no spin–orbit coupling. Even in the hybrids, a small isotropic part can be off by tens of per cent or more for that reason, as each record's tests on radicals show. Each cell has one k-point. For the same spin density a coupling goes as 1/S. Against measured couplings, HSE06's median error in size was 7% for nuclei other than transition-metal guests' own, which passed our check, and 39% for those, which missed it: d³ and d⁵ ions were too small, and the d⁷ and d⁸ ions of Co, Ni and Cu too large."], "members": [{"member": "C_Al, S = 1/2", "HSE06": -60.6, "DD-PBE0": -60.8, "r²SCAN": -67.6, "PBEsol": -56.9}, {"member": "C_O, S = 1", "HSE06": -25.8, "DD-PBE0": -26.0, "r²SCAN": -27.7, "PBEsol": -24.9}, {"member": "Ca_Al, S = 1/2", "HSE06": -235.0, "DD-PBE0": -246.0, "r²SCAN": -244.0, "PBEsol": -181.0}, {"member": "Cu_i, S = 1/2", "note": "never the lowest charge", "HSE06": -204.0, "DD-PBE0": -206.0, "r²SCAN": -205.0, "PBEsol": -182.0}, {"member": "F_O, S = 1/2", "note": "never the lowest charge", "HSE06": -184.0, "DD-PBE0": -186.0, "r²SCAN": -187.0, "PBEsol": -170.0}, {"member": "Ge_Al, S = 1/2", "note": "never the lowest charge", "HSE06": -173.0, "DD-PBE0": -178.0, "r²SCAN": -178.0, "PBEsol": -156.0}, {"member": "H_i, S = 1/2", "note": "never the lowest charge", "HSE06": -60.6, "DD-PBE0": -61.7, "r²SCAN": -63.9, "PBEsol": -58.5}, {"member": "Hf_Al, S = 1/2", "HSE06": -21.1, "DD-PBE0": -19.1, "r²SCAN": -25.9, "PBEsol": -37.7}, {"member": "Mg_Al, S = 1/2", "HSE06": -275.0, "DD-PBE0": -294.0, "r²SCAN": -274.0, "PBEsol": -171.0}, {"member": "N_O, S = 1/2", "HSE06": -21.2, "DD-PBE0": -21.4, "r²SCAN": -23.5, "PBEsol": -20.8}, {"member": "Si_Al, S = 1/2", "note": "never the lowest charge", "HSE06": -135.0, "DD-PBE0": -137.0, "r²SCAN": -141.0, "PBEsol": -128.0}, {"member": "Zn_Al, S = 1/2", "HSE06": -215.0, "DD-PBE0": -242.0, "r²SCAN": -197.0, "PBEsol": -136.0}, {"member": "Zr_Al, S = 1/2", "note": "a small coupling of Zr is rough; the PAW file's error in its metal's a is large", "HSE06": -12.2, "DD-PBE0": -12.1, "r²SCAN": -16.9, "PBEsol": -13.1}, {"member": "v_Al, S = 1/2", "note": "another state is close", "HSE06": -296.0, "DD-PBE0": -312.0, "r²SCAN": -313.0, "PBEsol": -203.0}], "agreement": {"margin": 1.0, "all methods": {"on_each_member's_sign": {"agree": 14, "disagree": 0}, "on_each_pair's_order": {"agree": 81, "disagree": 8, "too_close_to_tell": 2}}, "DD-PBE0 against HSE06": {"on_each_member's_sign": {"agree": 14, "disagree": 0}, "on_each_pair's_order": {"agree": 89, "disagree": 0, "too_close_to_tell": 2}, "mean_difference": -5.97, "mean_absolute_difference_as_percent_of_the_mean_size": 4.6, "mean_absolute_difference_in_changes_between_members_as_percent_of_their_mean_size": 7.7}, "r²SCAN against HSE06": {"on_each_member's_sign": {"agree": 14, "disagree": 0}, "on_each_pair's_order": {"agree": 88, "disagree": 1, "too_close_to_tell": 2}, "mean_difference": -3.29, "mean_absolute_difference_as_percent_of_the_mean_size": 4.4, "mean_absolute_difference_in_changes_between_members_as_percent_of_their_mean_size": 6.2}, "PBEsol against HSE06": {"on_each_member's_sign": {"agree": 14, "disagree": 0}, "on_each_pair's_order": {"agree": 81, "disagree": 6, "too_close_to_tell": 4}, "mean_difference": 27.1, "mean_absolute_difference_as_percent_of_the_mean_size": 21.6, "mean_absolute_difference_in_changes_between_members_as_percent_of_their_mean_size": 35.2}}}]}